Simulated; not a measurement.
{"reaction": "Al(CH3)3 + Si(NH2)(OSiH3)3 → Al(NHSi(OSiH3)3)(CH3)2 + CH4", "site": "Si(NH2)(OSiH3)3 stands for an amino group on oxide. The surface is silicon oxynitride.", "what": "Exchange. It breaks Al–C and H–N, and makes Al–N and H–C.", "about": "In area-selective deposition, unwanted growth often starts at a few sites or flaws of the surface that should stay bare. This is one first reaction at such a site, of a precursor, a fragment of one, an inhibitor, a co-reactant or a by-product. The second reactant is a small molecule that stands for one site of a surface, and its other groups only cap the bonds that would go on into the solid. It's free in the gas, so it lacks the solid's stiffness, crowding and neighbouring sites, and a cap that bends round and binds can set a value or a trend. Each molecule is taken as a monomer, though some dimerise, as many of Al's do. The entropies and rates are those of two free molecules, so they don't give a chance of sticking to a surface. The reaction was listed by rule, so the same pair may react faster in another way, and its molecules may never have been made. A complex may be held by a cap, and needn't be the lowest. Formulas show which atoms were joined at the start, and no multiple bonds.", "method": {"program": "PySCF 2.15.1, in Gaussian basis sets with density fitting. Elements beyond Kr have scalar-relativistic core potentials, and lighter ones no relativity.", "search": "The learned potential OrbMol-v2 searched each molecule's shapes, conformers and spins. It sought the path from random guesses with the bonds half made, and by drawing the free molecules together, and followed each saddle down on both sides. Isomers of one complex are taken to interconvert freely.", "structures": "The lowest few forms of each molecule and the lowest path's saddles were relaxed in ωB97X-D3(BJ), in def2-TZVP with def2-SVP on C and H. So were that path's intermediates, and the reactants' complex and the deepest one where the potential binds them by over 34 kJ/mol, in one whole spin. That functional also gave the harmonic vibrations (by finite differences), the dipoles, the Mayer bond orders and the Hirshfeld charges, whose free atoms are spherical, spin-restricted Hartree–Fock ones.", "energies": "Single points on those structures in def2-TZVPD, with no counterpoise correction. ωB97M-V is the main method, and each molecule has the spin that is lowest in it. Open shells are unrestricted, and so is a singlet saddle, pair's complex or molecule with a partly filled d shell, where ωB97X-D3(BJ) finds that lower. Those states were tested for stability only in that functional, from which the others start. The d⁰ molecules of Cr, Ru and Os were tested too, unless a doubt says otherwise, but are taken as open shells only where all four functionals prefer that by 8 kJ/mol or more, since exact exchange favours it. Other singlet molecules are restricted and untested. r²SCAN has no exact exchange, and usually puts barriers too low. Spin–orbit coupling is left out, but for the levels of free O, OH and halogen atoms, which are from separate first-order PBE0 runs in our DFT code.", "thermal_terms": "Ideal gases at 1 bar, of rigid rotors with unscaled harmonic vibrations, each in one conformer. The entropy of modes under about 100 cm⁻¹ is damped by Grimme's formula. All the methods share these terms.", "rates": "Transition-state theory from the free reactants over each saddle, with Eckart's tunnelling. That is in series with their meeting, as hard spheres 5 Å across, and with the products' parting, by detailed balance with such a meeting (or for a single product, with its falling apart at kT/h). They're forward rates, in the limit of high pressure, with any complex in a steady state. An error of 10 kJ/mol changes one eightfold at 300 °C. The shared entropies' error can be tenfold too, and isn't in the spread."}, "known_errors": ["Against measurements on small molecules, ωB97M-V missed three of our five marks. Its reaction enthalpies are off by 7 kJ/mol on average (8%) in 27 cases with no transition metal, which passed, and by 20 (24%) in 14 with one, which missed. Its 16 rates of abstraction are off threefold on average, which passed. Its 12 other rates are off twentyfold, and their changes between like cases by 106%, which missed. The worst are its only two of transition metals: Ti(NMe2)4 with NH3 is ten million times too slow, for no known reason, and Fe(CO)4 with H2, which changes spin, 20,000 times too fast. Its 20 activation energies are off by 7 kJ/mol (42%), which missed. In that order CCSD(T), which lacks that Ti case, is off by 6%, 16%, elevenfold, eightfold and 21%. Four more cases have no calculated rate. Nearly all the rates are of silanes and germanes, and none is of Mo, W, Ru, Rh or Ir, nor of an exchange between centres, a silylation, an addition to an oxo or a transfer of O.", "In 47 random cases with a rate, most of them small, a separate search from other random starts gave one over ten times higher in 1 (2%), by 300,000 times, and over ten times lower in 2.", "DFT refines only the potential's lowest saddle for a stage, unless that fails. ", "No site's model was checked against a measurement on a surface. So a small difference between two sites may be chance."], "molecules": {"Al(CH3)3": {"spin": "singlet", "reacting_bonds": ["Al–C 1.96 Å, order 1.05"], "dipole_D": 0.01, "symmetry_number": 6}, "Si(NH2)(OSiH3)3": {"spin": "singlet", "reacting_bonds": ["H–N 1.01 Å, order 0.93"], "dipole_D": 1.16, "symmetry_number": 1}, "Al(NHSi(OSiH3)3)(CH3)2": {"search": "This form is from a further search, which drew its ligands' loose donor atoms to the metal. It's 11 kJ/mol under the first search's in ωB97M-V, from which the path was sought.", "spin": "singlet", "reacting_bonds": ["Al–N 1.87 Å, order 0.82"], "charges_e": ["Al +0.50"], "dipole_D": 0.85, "symmetry_number": 1}, "CH4": {"spin": "singlet", "reacting_bonds": ["H–C 1.10 Å, order 1.00"], "dipole_D": 0.0, "symmetry_number": 12}}, "reaction_enthalpy_at_298_K_kJ_mol": {"ωB97M-V": -131.9, "PW6B95-D3(BJ)": -139.9, "PBE0-D3(BJ)": -130.9, "r²SCAN-D4": -134.5, "range": "9.0 kJ/mol, 7% of their mean size", "signs": "agree"}, "of_which_zero_point_kJ_mol": 3.3, "reaction_entropy_at_298_K_J_mol_K": -66.5, "ωB97M-V_reaction_free_energy_at_1_bar_kJ_mol": {"100 °C": -107.3, "200 °C": -100.9, "300 °C": -94.5, "400 °C": -88.1}, "paths": [{"whole_spin": "singlet", "tries": 224, "path": "The lowest found. A lower one may exist.", "stages": [{"saddle_between": "the reactants' complex and the products' complex, by descents on the potential, whose saddle is like this one", "imaginary_mode_cm-1": "1485i", "enthalpy_over_the_free_reactants_at_298_K_kJ_mol": {"ωB97M-V": 5.6, "PW6B95-D3(BJ)": -1.5, "PBE0-D3(BJ)": -9.3, "r²SCAN-D4": -14.1, "range": "19.7 kJ/mol, of values near zero", "signs": "differ"}, "of_which_zero_point_kJ_mol": 0.4, "entropy_at_298_K_J_mol_K": -211.5, "parting": ["Al–C 2.14 Å, order 0.67", "H–N 1.29 Å, order 0.38"], "forming": ["Al–N 1.96 Å, order 0.59", "H–C 1.47 Å, order 0.42"], "other_bonds_between_the_two": ["Al–H 1.79 Å, order 0.19"], "charge_on_the_first_reactants_atoms_e": -0.01, "structure_Å": "Al 0.00 0.00 0.00; C 1.35 1.09 0.91; H 1.74 1.88 0.24; H 0.94 1.59 1.80; H 2.21 0.48 1.23; C 0.35 -1.10 -1.59; H -0.23 -2.04 -1.55; H 1.41 -1.38 -1.65; H 0.10 -0.60 -2.54; C -1.01 -1.23 1.44; H -0.03 -1.76 1.48; H -1.21 -0.91 2.47; H -1.74 -1.99 1.13; N -1.73 0.92 -0.06; H -1.77 1.80 0.44; H -1.62 -0.09 0.75; Si -2.79 0.77 -1.39; O -2.21 1.48 -2.73; Si -0.81 2.13 -3.30; H -1.09 3.49 -3.82; H 0.19 2.21 -2.20; H -0.28 1.28 -4.39; O -2.99 -0.81 -1.68; Si -2.96 -1.84 -2.96; H -2.50 -3.16 -2.48; H -4.34 -1.97 -3.51; H -2.06 -1.34 -4.02; O -4.22 1.48 -1.05; Si -5.46 2.00 -1.99; H -5.63 1.10 -3.16; H -5.18 3.38 -2.48; H -6.69 2.01 -1.17"}], "lowest_complexes_found": [{"what": "the reactants' complex", "enthalpy_over_the_free_reactants_at_298_K_kJ_mol": {"ωB97M-V": -89.3, "PW6B95-D3(BJ)": -93.7, "PBE0-D3(BJ)": -91.7, "r²SCAN-D4": -90.3, "range": "4.4 kJ/mol, 5% of their mean size", "signs": "agree"}, "entropy_at_298_K_J_mol_K": -193.6, "parting": ["Al–C 1.98 Å, order 1.05", "H–N 1.02 Å, order 0.89"], "forming": ["Al–N 2.09 Å, order 0.48", "H–C 2.94 Å, order 0.00"], "charge_on_the_first_reactants_atoms_e": -0.27}]}], "rates": {"°C": [100, 200, 300, 400], "log10_rate_constant_cm3_per_molecule_and_s": {"ωB97M-V": [-17.8, -17.6, -17.4, -17.2], "PW6B95-D3(BJ)": [-17.1, -17.0, -16.9, -16.7], "PBE0-D3(BJ)": [-16.1, -16.2, -16.2, -16.2], "r²SCAN-D4": [-15.5, -15.7, -15.8, -15.8], "range": [2.3, 1.9, 1.6, 1.4]}, "ωB97M-V_log10_chance_per_collision": [-8.3, -8.1, -7.9, -7.8], "ωB97M-V_limited_at_300_°C_by": "a saddle", "ωB97M-V_tunnelling_factor_at_the_highest_saddle": [2.5, 1.8, 1.5, 1.4]}, "doubts": ["Some of these results are doubtful; see the notes after them."], "notes_on_the_results": {"doubts": ["In the product the new group has bent back and binds the metal again (Al–O 2.01 Å, order 0.41), which lowers its enthalpy and entropy. A surface may not allow that, unless it's by a neighbouring group of the site itself."]}, "run_times": ["search over shapes, conformers and spins, with the learned potential OrbMol-v2, 3 runs (5 to 19 atoms): 9 to 65 s each on 4 vCPUs (AMD EPYC, Intel Xeon).", "ωB97X-D3(BJ) relaxations and vibrations, and single points in four functionals, in PySCF, 2 runs (5 to 13 atoms): 15 to 320 s each on 4 vCPUs (AMD EPYC).", "ωB97X-D3(BJ) relaxations and vibrations, and single points in four functionals, in PySCF, 3 runs (19 to 27 atoms): 1,183 to 4,164 s each on 16 vCPUs (AMD EPYC).", "search over shapes, conformers and spins, with the learned potential OrbMol-v2 (27 atoms): 140 s on 16 vCPUs (AMD EPYC).", "search for a reaction's path, with the learned potential OrbMol-v2, 2 runs (32 atoms): 1,584 to 2,033 s each on 16 vCPUs (AMD EPYC).", "ωB97X-D3(BJ) saddle search and vibrations, and single points in four functionals, in PySCF (32 atoms): 2,867 s on 32 vCPUs (AMD EPYC).", "ωB97X-D3(BJ) relaxation of a complex, its vibrations, and single points in four functionals, in PySCF (32 atoms): 3,361 s on 32 vCPUs (AMD EPYC).", "search for forms with a further donor on the metal, with the learned potential OrbMol-v2 (27 atoms): 85 s on 8 vCPUs (AMD EPYC)."]}